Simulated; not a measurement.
{"series": "Defects on a site of Al in rhombohedral LaAlO3, at the charge 0", "what_changes": "the guest", "about": "These values are gathered from the members' own records, and the series may have further members that aren't given here. A pair of members is compared in the methods that have both. The methods disagree on it if two put it in opposite orders, each by more than any stated margin, and it's otherwise too close to tell if one is within that margin. Signs are counted likewise. A percentage is null where the mean size is within the margin. Agreement between methods doesn't show that they're right.", "quantities": [{"quantity": "the relaxation volume, in Å³", "methods_and_checks": ["Plane-wave PAW DFT, from supercells' stresses, with each method on its own lattice. Against measurements, and as a share of their mean size, HSE06 missed the volumes of 12 dopants in Si, Ge, GaAs and diamond by 20% on average, the pressure shifts of 16 levels in Si, Ge, GaAs and InP by 19%, and the traceless dipoles of 6 defects in Si and diamond by 26%, with every clear sign right. Most of those levels' shifts are largely the band's own. No other host was checked, and so no oxide or nitride."], "members": [{"member": "Bi on a site of Al", "HSE06": 31.1, "DD-r²SCAN": 30.8, "r²SCAN": 31.5}, {"member": "Co on a site of Al", "HSE06": -0.2, "DD-r²SCAN": 0.7, "r²SCAN": 0.3}, {"member": "Cr on a site of Al", "HSE06": 4.4, "DD-r²SCAN": 4.6, "r²SCAN": 4.4}, {"member": "Cu on a site of Al", "HSE06": 3.6, "DD-r²SCAN": 3.1, "r²SCAN": 3.8}, {"member": "Fe on a site of Al", "HSE06": 6.7, "DD-r²SCAN": 6.6, "r²SCAN": 6.7}, {"member": "Mg on a site of Al", "HSE06": 7.8, "DD-r²SCAN": 7.6, "HSEsol": 7.2}, {"member": "Mn on a site of Al", "HSE06": 6.2, "DD-r²SCAN": 6.2, "r²SCAN": 6.2}, {"member": "Ni on a site of Al", "HSE06": 2.2, "DD-r²SCAN": 2.1, "r²SCAN": 2.4}, {"member": "Sb on a site of Al", "HSE06": 23.4, "DD-r²SCAN": 23.1, "r²SCAN": 23.5}, {"member": "Sc on a site of Al", "HSE06": 12.6, "DD-r²SCAN": 12.6, "r²SCAN": 12.6, "HSEsol": 12.2}, {"member": "Ti on a site of Al", "HSE06": 8.8, "DD-r²SCAN": 9.1, "r²SCAN": 8.6}, {"member": "Zn on a site of Al", "HSE06": 9.1, "DD-r²SCAN": 8.8}, {"member": "vanadium on a site of Al", "HSE06": 6.3, "DD-r²SCAN": 6.6, "r²SCAN": 6.2}], "agreement": {"margin": 0.7, "all methods": {"on_each_member's_sign": {"agree": 12, "disagree": 0, "too_close_to_tell": 1}, "on_each_pair's_order": {"agree": 73, "disagree": 0, "too_close_to_tell": 5}}, "DD-r²SCAN against HSE06": {"on_each_member's_sign": {"agree": 12, "disagree": 0, "too_close_to_tell": 1}, "on_each_pair's_order": {"agree": 74, "disagree": 0, "too_close_to_tell": 4}, "mean_difference": -0.00769, "mean_absolute_difference_as_percent_of_the_mean_size": 2.9, "mean_absolute_difference_in_changes_between_members_as_percent_of_their_mean_size": 4.5}, "r²SCAN against HSE06": {"on_each_member's_sign": {"agree": 10, "disagree": 0, "too_close_to_tell": 1}, "on_each_pair's_order": {"agree": 51, "disagree": 0, "too_close_to_tell": 4}, "mean_difference": 0.1, "mean_absolute_difference_as_percent_of_the_mean_size": 1.6, "mean_absolute_difference_in_changes_between_members_as_percent_of_their_mean_size": 2.4}, "HSEsol against HSE06": {"on_each_member's_sign": {"agree": 2, "disagree": 0}, "on_each_pair's_order": {"agree": 1, "disagree": 0}, "mean_difference": -0.5, "mean_absolute_difference_as_percent_of_the_mean_size": 4.9, "mean_absolute_difference_in_changes_between_members_as_percent_of_their_mean_size": 4.2}}}]}